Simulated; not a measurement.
{"material": "Pnma Sr₂Sn(100) on Fm-3m Li₃Sb(100)", "family": "junctions of semiconductors and insulators", "design": {"substrate": "Li3Sb", "film": "Sr2Sn", "fit": 1}, "method": "One abrupt interface between two stoichiometric slabs in vacuum, at 0 K, with the film strained to the substrate. Indices are on the axes of each space group's standard setting. Each crystal was relaxed beforehand in r²SCAN+rVV10 in VASP. The learned potential PET-MAD ranked its faces and endings, and with D3 chose the arrangement, and but for magnetic metals and some other magnets set the film's thinning and inner displacements and each slab's far face, which DFT holds as they are. r²SCAN+rVV10 in our DFT code (PAW, 480 eV, dipole correction) relaxed up to 6 Å on each side of the interface, and the same atoms of each slab alone, for up to three pairs of endings. The values are those of the pair with the highest work of separation less the cost of its two cuts, which is the potential's less what the bare slabs gain in DFT. Band edges are those of the unstrained bulk crystals in HSE06, plus any spin–orbit shift from r²SCAN in VASP, lined up by the atoms' potentials in each slab's middle, and followed to the interface along any field there.", "check_against_measurements": {"summary": "The valence offsets were compared with published measurements on 103 pairs, whatever face was measured, and the conduction offsets on 40, many of them derived from measured gaps. They were 0.91 and 0.93 eV off (root mean square). Half of the valence offsets were within 0.38 eV, but 19 missed by over 1 eV, and the worst by 3.9 eV. Sorted afterwards, those with a face that is said to be made neutral by a partly filled plane, or with a warning of a field, did no better than predicting no change, and those with a gap of over 6 eV were about 1.2 eV off. The work and the dipole are unchecked. About a fifth of the library was added after this comparison: most of its magnets, ordered alloys and semimetals, every crystal of over 24 atoms, and those with Pr, Nd or a noble gas.", "properties": {"valence offset": {"bar": "missed, with a mean error in a change of 0.92 eV, against a bar of 0.35 and 1.76 for predicting no change", "least_change_taken_as_resolved": "0.95 eV"}, "conduction offset": {"bar": "missed, with a mean error in a change of 0.70 eV, against a bar of 0.35 and 1.42 for predicting no change", "least_change_taken_as_resolved": "0.95 eV"}}}, "known_limit": "Our DFT code often warns that a k-mesh, which is shifted off Γ, lacks the crystal's symmetry. For 107 bulk crystals with that warning, the HSE06 gaps were within 0.1 eV of VASP's. Its effect on the slabs is untested.", "warnings": ["Nothing tests how far the two crystals would react in time, or whether this interface could be grown. Other faces, endings or oxygen contents can give very different values."], "caution": "Some of these results are doubtful; see the notes after them.", "substrate": {"formula": "Li3Sb", "space_group": "Fm-3m", "lattice_lengths_A": [6.526, 6.526, 6.526], "face": "(100)", "cells_in_the_ending": 1, "outer_planes_before_relaxing": "Li, LiSb at 1.6 Å (the cut goes through a plane of Li₂, and leaves it partly filled, with Li)", "on_the_relaxed_bare_face": "each element's outermost atom lies at a depth of 0.0 Å for Li and 1.3 Å for Sb", "hse06_gap_eV": 1.03, "r2scan_rvv10_gap_without_spin_orbit_coupling_eV": 1.08, "spin_orbit_coupling_included": true, "bare_ionisation_energy_eV": 2.53, "bare_electron_affinity_eV": 1.5}, "film": {"formula": "Sr2Sn", "space_group": "Pnma", "lattice_lengths_A": [8.388, 5.35, 10.078], "face": "(100)", "cells_in_the_ending": 1, "outer_planes_before_relaxing": "Sr, Sr at 1.1 Å, Sn₂ at 1.9 Å, Sr at 2.7 Å", "on_the_relaxed_bare_face": "each element's outermost atom lies at a depth of 0.0 Å for Sr and 1.3 Å for Sn", "note": "The lattice lengths are the unstrained crystal's, and the bare levels the strained film's.", "hse06_gap_eV": 0.53, "r2scan_rvv10_gap_without_spin_orbit_coupling_eV": 0.47, "spin_orbit_coupling_included": true, "bare_ionisation_energy_eV": 2.29, "bare_electron_affinity_eV": 1.76}, "fit": "2 cells of Sr₂Sn(100) on 5 of Li₃Sb(100), with [001] along [01-3], in 106.5 Å² and 212 atoms; the film is strained by +2.4% and −3.6% in the plane and +0.7% along its normal", "values": {"valence_offset_eV": 0.2, "conduction_offset_eV": -0.31, "work_of_separation_J_per_m2": 1.21, "shortest_distance_across_A": 2.76, "interface_dipole_eV": -0.05, "alignment": "straddling (type I), with the lower conduction edge in Sr₂Sn and the higher valence edge in Sr₂Sn"}, "standard_errors": {}, "definitions": {"valence_offset_eV": "The film's valence edge less the substrate's.", "conduction_offset_eV": "The film's conduction edge less the substrate's.", "work_of_separation_J_per_m2": "The energy to part the interface into two relaxed slabs, with the film still strained.", "shortest_distance_across_A": "The shortest distance between an atom of the substrate and one of the film.", "interface_dipole_eV": "How far joining raises the film's levels against the substrate's, from where a common vacuum level puts them."}, "search": ["the learned potential PET-MAD, with D3's dispersion, relaxed 32 placings, and has a work of separation of 1.31 J/m² for this one", "Li₃Sb ends, before relaxing and in one cell of its face, in Li, LiSb at 1.6 Å (the cut goes through a plane of Li₂, and leaves it partly filled, with Li)", "Sr₂Sn ends, before relaxing and in one cell of its face, in Sr, Sr at 1.1 Å, Sn₂ at 1.9 Å, Sr at 2.7 Å"], "other_endings": [], "bonding": "shortest distance across 2.76 Å (Sn–Li, the film's atom first); contacts within 1.17 times their covalent radii and 0.7 Å of both atoms' shortest: Sn–Li 5.6 per nm² at 2.76–3.00 Å, Sr–Sb 5.6 per nm² at 3.14–3.80 Å, Sr–Li 13.2 per nm² at 3.25–3.76 Å", "structure": {"cell_A": [[4.614, 9.229, 0.0], [-9.229, 4.614, 0.0], [0.0, 0.0, 61.44]], "symbols": "Li Li Sb Li Li Li Sb Li Li Li Sb Li Li Li Sb Li Li Li Sb Li Li Li Sb Li Li Li Sb Li Li Li Sb Li Li Li Sb Li Li Li Sb Li Li Li Sb Li Li Li Sb Li Li Li Sb Li Li Li Sb Li Li Li Sb Li Li Li Sb Li Li Li Sb Li Li Li Sb Li Li Li Sb Li Li Li Sb Li Li Li Sb Li Li Li Sb Li Li Li Sb Li Li Li Sb Li Li Li Sb Li Li Li Sb Li Li Li Sb Li Li Li Sb Li Li Li Sb Li Li Li Sb Li Li Li Sb Li Li Li Sb Li Li Li Sb Li Li Li Sb Li Li Li Sb Li Sr Sr Sn Sn Sr Sr Sr Sr Sn Sn Sr Sr Sr Sr Sn Sn Sr Sr Sr Sr Sn Sn Sr Sr Sr Sr Sn Sn Sr Sr Sr Sr Sn Sn Sr Sr Sr Sr Sn Sn Sr Sr Sr Sr Sn Sn Sr Sr Sr Sr Sn Sn Sr Sr Sr Sr Sn Sn Sr Sr Sr Sr Sn Sn Sr Sr Sr Sr Sn Sn Sr Sr", "substrate_atoms": 140, "positions_from_the_learned_potential_A": [[-4.61, 6.89, 6.81], [-4.61, 4.6, 8.5], [-2.3, 6.94, 8.19], [-2.3, 4.62, 9.85], [-4.61, 6.92, 9.89], [-2.31, 6.92, 11.47], [-4.62, 4.61, 11.49], [-4.61, 6.92, 13.08], [-2.31, 4.61, 13.08], [-4.61, 4.61, 14.71], [-2.31, 6.92, 14.71], [-2.31, 4.61, 16.34], [-4.61, 6.92, 16.34], [-2.31, 6.92, 17.97], [-4.61, 4.61, 17.97], [-4.61, 6.92, 19.6], [-2.31, 4.61, 19.6], [-4.61, 4.61, 21.23], [-2.31, 6.92, 21.23], [-2.31, 4.61, 22.86], [-4.61, 6.92, 22.86], [-2.28, 7.08, 24.51], [-4.67, 4.57, 24.47], [-4.6, 6.82, 26.05], [-2.27, 4.68, 25.96], [-4.51, 4.32, 27.37], [-2.33, 6.94, 27.68], [-4.54, 6.46, 29.19], [-4.61, 11.51, 6.81], [-4.61, 9.21, 8.5], [-2.3, 11.55, 8.19], [-2.3, 9.24, 9.85], [-4.61, 11.53, 9.89], [-2.31, 11.54, 11.47], [-4.62, 9.23, 11.49], [-4.61, 11.54, 13.08], [-2.31, 9.23, 13.08], [-4.61, 9.23, 14.71], [-2.31, 11.54, 14.71], [-2.31, 9.23, 16.34], [-4.61, 11.54, 16.34], [-2.31, 11.54, 17.97], [-4.61, 9.23, 17.97], [-4.61, 11.54, 19.6], [-2.31, 9.23, 19.6], [-4.61, 9.23, 21.23], [-2.31, 11.54, 21.23], [-2.31, 9.23, 22.86], [-4.61, 11.54, 22.86], [-2.28, 11.56, 24.41], [-4.58, 9.23, 24.51], [-4.53, 11.52, 26.2], [-2.13, 9.32, 26.24], [-4.55, 9.02, 27.45], [-2.15, 11.58, 27.99], [-4.65, 11.42, 29.21], [0.0, 2.28, 6.81], [-4.61, 13.83, 8.5], [-6.92, 6.94, 8.19], [-6.92, 4.62, 9.85], [0.0, 2.3, 9.89], [-6.92, 6.92, 11.47], [4.61, 9.23, 11.49], [0.0, 2.31, 13.08], [-6.92, 4.61, 13.08], [0.0, 0.0, 14.71], [-6.92, 6.92, 14.71], [-6.92, 4.61, 16.34], [0.0, 2.31, 16.34], [-6.92, 6.92, 17.97], [0.0, 0.0, 17.97], [0.0, 2.31, 19.6], [-6.92, 4.61, 19.6], [0.0, 0.0, 21.23], [-6.92, 6.92, 21.23], [-6.92, 4.61, 22.86], [0.0, 2.31, 22.86], [-6.88, 6.86, 24.48], [4.59, 9.19, 24.51], [0.07, 2.36, 26.03], [-7.0, 4.58, 26.23], [4.07, 9.28, 27.44], [-6.92, 6.97, 27.71], [-0.23, 2.64, 29.17], [0.0, 6.89, 6.81], [0.0, 4.6, 8.5], [2.31, 6.94, 8.19], [2.31, 4.62, 9.85], [0.0, 6.92, 9.89], [2.31, 6.92, 11.47], [-0.0, 4.61, 11.49], [-0.0, 6.92, 13.08], [2.31, 4.61, 13.08], [0.0, 4.61, 14.71], [2.31, 6.92, 14.71], [2.31, 4.61, 16.34], [-0.0, 6.92, 16.34], [2.31, 6.92, 17.97], [0.0, 4.61, 17.97], [-0.0, 6.92, 19.6], [2.31, 4.61, 19.6], [0.0, 4.61, 21.23], [2.31, 6.92, 21.23], [2.31, 4.61, 22.86], [-0.0, 6.92, 22.86], [2.39, 6.89, 24.48], [0.04, 4.66, 24.44], [0.01, 7.05, 26.04], [-6.9, 9.22, 26.08], [0.0, 4.88, 27.46], [2.27, 6.83, 27.76], [2.05, 7.53, 30.39], [0.0, 11.51, 6.81], [0.0, 9.21, 8.5], [-2.3, 2.32, 8.19], [2.31, 9.24, 9.85], [0.0, 11.53, 9.89], [-2.31, 2.31, 11.47], [-0.0, 9.23, 11.49], [0.0, 11.54, 13.08], [2.31, 9.23, 13.08], [0.0, 9.23, 14.71], [-2.31, 2.31, 14.71], [2.31, 9.23, 16.34], [0.0, 11.54, 16.34], [-2.31, 2.31, 17.97], [0.0, 9.23, 17.97], [0.0, 11.54, 19.6], [2.31, 9.23, 19.6], [0.0, 9.23, 21.23], [-2.31, 2.31, 21.23], [2.31, 9.23, 22.86], [0.0, 11.54, 22.86], [-2.31, 2.28, 24.52], [-0.05, 9.23, 24.37], [-0.02, 11.29, 26.17], [2.02, 9.18, 26.09], [-0.06, 8.48, 28.6], [-2.23, 2.38, 27.44], [-2.49, 9.6, 30.05], [1.84, 7.14, 54.63], [-0.01, 3.46, 54.17], [-5.97, 8.85, 53.33], [-1.37, 0.74, 52.92], [-4.49, 11.8, 52.15], [-7.36, 6.06, 51.2], [1.2, 5.89, 50.72], [3.01, 9.5, 49.57], [-4.76, 11.26, 48.78], [-0.14, 3.18, 48.76], [-6.21, 8.35, 47.97], [-8.0, 4.74, 46.86], [1.84, 7.17, 46.46], [0.05, 3.56, 45.35], [-6.01, 8.73, 44.56], [3.21, 9.88, 44.55], [-4.56, 11.64, 43.74], [-7.39, 6.02, 42.64], [1.22, 5.89, 42.24], [3.01, 9.5, 41.13], [-4.76, 11.26, 40.34], [-0.14, 3.18, 40.32], [-6.21, 8.35, 39.53], [-8.0, 4.74, 38.42], [1.84, 7.17, 38.02], [0.05, 3.56, 36.91], [-6.01, 8.73, 36.11], [3.21, 9.88, 36.1], [-4.58, 11.63, 35.33], [-7.32, 6.12, 34.13], [1.19, 5.85, 33.74], [3.06, 9.5, 32.74], [-4.79, 11.21, 31.97], [-0.17, 3.15, 31.89], [-6.53, 8.73, 30.48], [-7.5, 4.82, 30.15], [-2.78, 9.45, 54.63], [-4.63, 5.76, 54.17], [-1.35, 6.54, 53.33], [-5.98, 3.05, 52.92], [0.12, 9.49, 52.15], [-2.75, 3.75, 51.2], [-3.41, 8.2, 50.72], [-1.6, 11.81, 49.57], [-0.15, 8.95, 48.78], [-4.76, 5.49, 48.76], [-1.6, 6.04, 47.97], [-3.39, 2.43, 46.86], [-2.77, 9.48, 46.46], [-4.56, 5.87, 45.35], [-1.4, 6.42, 44.56], [-1.4, 12.19, 44.55], [0.05, 9.33, 43.74], [-2.77, 3.71, 42.64], [-3.39, 8.2, 42.24], [-1.6, 11.81, 41.13], [-0.15, 8.95, 40.34], [-4.76, 5.49, 40.32], [-1.6, 6.04, 39.53], [-3.39, 2.43, 38.42], [-2.77, 9.48, 38.02], [-4.56, 5.87, 36.91], [-1.4, 6.42, 36.11], [-1.4, 12.19, 36.1], [0.04, 9.3, 35.28], [-2.73, 3.78, 34.15], [-3.51, 8.15, 33.59], [-1.66, 11.72, 32.82], [-0.14, 8.87, 31.84], [-4.74, 5.46, 31.86], [-1.53, 5.99, 30.73], [-3.72, 2.49, 30.17]], "relaxed_positions_A": [[-4.61, 6.89, 6.81], [-4.61, 4.6, 8.5], [-2.3, 6.94, 8.19], [-2.3, 4.62, 9.85], [-4.61, 6.92, 9.89], [-2.31, 6.92, 11.47], [-4.62, 4.61, 11.49], [-4.61, 6.92, 13.08], [-2.31, 4.61, 13.08], [-4.61, 4.61, 14.71], [-2.31, 6.92, 14.71], [-2.31, 4.61, 16.34], [-4.61, 6.92, 16.34], [-2.31, 6.92, 17.97], [-4.61, 4.61, 17.97], [-4.61, 6.92, 19.6], [-2.31, 4.61, 19.6], [-4.61, 4.61, 21.23], [-2.31, 6.92, 21.23], [-2.31, 4.61, 22.86], [-4.61, 6.92, 22.86], [-2.3, 7.07, 24.5], [-4.66, 4.57, 24.49], [-4.61, 6.83, 26.06], [-2.27, 4.68, 25.98], [-4.51, 4.35, 27.42], [-2.35, 6.95, 27.72], [-4.54, 6.47, 29.22], [-4.61, 11.51, 6.81], [-4.61, 9.21, 8.5], [-2.3, 11.55, 8.19], [-2.3, 9.24, 9.85], [-4.61, 11.53, 9.89], [-2.31, 11.54, 11.47], [-4.62, 9.23, 11.49], [-4.61, 11.54, 13.08], [-2.31, 9.23, 13.08], [-4.61, 9.23, 14.71], [-2.31, 11.54, 14.71], [-2.31, 9.23, 16.34], [-4.61, 11.54, 16.34], [-2.31, 11.54, 17.97], [-4.61, 9.23, 17.97], [-4.61, 11.54, 19.6], [-2.31, 9.23, 19.6], [-4.61, 9.23, 21.23], [-2.31, 11.54, 21.23], [-2.31, 9.23, 22.86], [-4.61, 11.54, 22.86], [-2.28, 11.56, 24.43], [-4.57, 9.23, 24.52], [-4.53, 11.52, 26.2], [-2.14, 9.31, 26.26], [-4.56, 9.02, 27.47], [-2.18, 11.6, 27.99], [-4.64, 11.41, 29.24], [0.0, 2.28, 6.81], [-4.61, 13.83, 8.5], [-6.92, 6.94, 8.19], [-6.92, 4.62, 9.85], [0.0, 2.3, 9.89], [-6.92, 6.92, 11.47], [4.61, 9.23, 11.49], [0.0, 2.31, 13.08], [-6.92, 4.61, 13.08], [0.0, 0.0, 14.71], [-6.92, 6.92, 14.71], [-6.92, 4.61, 16.34], [0.0, 2.31, 16.34], [-6.92, 6.92, 17.97], [0.0, 0.0, 17.97], [0.0, 2.31, 19.6], [-6.92, 4.61, 19.6], [0.0, 0.0, 21.23], [-6.92, 6.92, 21.23], [-6.92, 4.61, 22.86], [0.0, 2.31, 22.86], [-6.88, 6.87, 24.48], [4.6, 9.19, 24.52], [0.07, 2.38, 26.02], [-7.0, 4.59, 26.23], [4.11, 9.28, 27.45], [-6.92, 6.97, 27.74], [-0.23, 2.64, 29.19], [0.0, 6.89, 6.81], [0.0, 4.6, 8.5], [2.31, 6.94, 8.19], [2.31, 4.62, 9.85], [0.0, 6.92, 9.89], [2.31, 6.92, 11.47], [-0.0, 4.61, 11.49], [0.0, 6.92, 13.08], [2.31, 4.61, 13.08], [0.0, 4.61, 14.71], [2.31, 6.92, 14.71], [2.31, 4.61, 16.34], [0.0, 6.92, 16.34], [2.31, 6.92, 17.97], [0.0, 4.61, 17.97], [0.0, 6.92, 19.6], [2.31, 4.61, 19.6], [0.0, 4.61, 21.23], [2.31, 6.92, 21.23], [2.31, 4.61, 22.86], [0.0, 6.92, 22.86], [2.37, 6.89, 24.49], [0.04, 4.67, 24.45], [-0.0, 7.05, 26.06], [-6.91, 9.22, 26.08], [-0.01, 4.87, 27.52], [2.29, 6.82, 27.78], [2.05, 7.5, 30.44], [0.0, 11.51, 6.81], [0.0, 9.21, 8.5], [-2.3, 2.32, 8.19], [2.31, 9.24, 9.85], [0.0, 11.53, 9.89], [-2.31, 2.31, 11.47], [-0.0, 9.23, 11.49], [0.0, 11.54, 13.08], [2.31, 9.23, 13.08], [0.0, 9.23, 14.71], [-2.31, 2.31, 14.71], [2.31, 9.23, 16.34], [0.0, 11.54, 16.34], [-2.31, 2.31, 17.97], [0.0, 9.23, 17.97], [0.0, 11.54, 19.6], [2.31, 9.23, 19.6], [0.0, 9.23, 21.23], [-2.31, 2.31, 21.23], [2.31, 9.23, 22.86], [0.0, 11.54, 22.86], [-2.31, 2.28, 24.54], [-0.05, 9.23, 24.38], [-0.03, 11.31, 26.18], [2.03, 9.18, 26.1], [-0.04, 8.45, 28.66], [-2.22, 2.36, 27.46], [-2.44, 9.63, 30.09], [1.83, 7.14, 54.68], [-0.01, 3.45, 54.22], [-5.97, 8.84, 53.38], [-1.37, 0.74, 52.97], [-4.49, 11.79, 52.2], [-7.37, 6.05, 51.25], [1.2, 5.88, 50.77], [3.01, 9.5, 49.62], [-4.76, 11.25, 48.83], [-0.15, 3.17, 48.81], [-6.22, 8.34, 48.02], [-8.01, 4.73, 46.91], [1.84, 7.17, 46.51], [0.05, 3.56, 45.4], [-6.02, 8.72, 44.61], [3.21, 9.88, 44.59], [-4.57, 11.63, 43.79], [-7.39, 6.01, 42.69], [1.22, 5.88, 42.29], [3.01, 9.5, 41.18], [-4.76, 11.25, 40.39], [-0.15, 3.17, 40.37], [-6.22, 8.34, 39.57], [-8.01, 4.73, 38.47], [1.84, 7.17, 38.07], [0.05, 3.56, 36.96], [-6.02, 8.72, 36.16], [3.21, 9.88, 36.15], [-4.59, 11.61, 35.37], [-7.31, 6.12, 34.19], [1.17, 5.82, 33.78], [3.06, 9.5, 32.79], [-4.79, 11.2, 31.98], [-0.19, 3.14, 31.91], [-6.54, 8.69, 30.54], [-7.5, 4.82, 30.2], [-2.78, 9.44, 54.68], [-4.63, 5.76, 54.22], [-1.35, 6.54, 53.38], [-5.98, 3.04, 52.97], [0.12, 9.48, 52.2], [-2.75, 3.74, 51.25], [-3.41, 8.19, 50.77], [-1.6, 11.8, 49.62], [-0.15, 8.94, 48.83], [-4.76, 5.48, 48.81], [-1.6, 6.03, 48.02], [-3.39, 2.42, 46.91], [-2.78, 9.47, 46.51], [-4.56, 5.86, 45.4], [-1.4, 6.42, 44.61], [-1.41, 12.18, 44.59], [0.05, 9.32, 43.79], [-2.78, 3.7, 42.69], [-3.39, 8.19, 42.29], [-1.6, 11.8, 41.18], [-0.15, 8.94, 40.39], [-4.76, 5.48, 40.37], [-1.6, 6.03, 39.57], [-3.39, 2.42, 38.47], [-2.78, 9.47, 38.07], [-4.56, 5.86, 36.96], [-1.4, 6.42, 36.16], [-1.41, 12.18, 36.15], [0.03, 9.29, 35.31], [-2.73, 3.79, 34.22], [-3.51, 8.13, 33.64], [-1.65, 11.72, 32.87], [-0.14, 8.86, 31.85], [-4.75, 5.45, 31.88], [-1.57, 5.97, 30.77], [-3.71, 2.5, 30.21]], "largest_force_eV_per_A": 0.041}, "notes_on_the_results": {"warnings": ["Li₃Sb's bare levels, and so the dipole, are those of its partly filled plane, and may be far from a real surface's. So may the line-up, where the crystals hardly bond.", "The joined cell has rearranged, moving an atom of Li in Li₃Sb by 3.2 Å, and another search could end elsewhere.", "Alone, the slab of Li₃Sb has rearranged, moving an atom of Li by 2.7 Å. Its bare levels are that slab's, and the work is measured against it."]}, "run_times": ["structure search with the learned potential PET-MAD and D3 (212 atoms): 313 s on 16 vCPUs (AMD EPYC).", "r²SCAN+rVV10 potentials and edges of a bulk crystal in our DFT code, 2 runs (4 to 12 atoms): 5 to 6 s each on 16 vCPUs (AMD EPYC).", "HSE06 band edges of a bulk crystal in our DFT code, 2 runs (4 to 12 atoms): 6 to 15 s each on 16 vCPUs (AMD EPYC, Intel Xeon).", "r²SCAN+rVV10 relaxation of a slab in our DFT code, 3 runs (72 to 212 atoms): 82 to 468 s each on 16 vCPUs (AMD EPYC).", "r²SCAN+rVV10 single point of a slab in our DFT code, 3 runs (72 to 212 atoms): 46 to 286 s each on 16 vCPUs (AMD EPYC)."]}